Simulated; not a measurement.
{"series": "Re clusters on bare MgO(100)", "what_changes": "the number of atoms", "about": "These values are gathered from the members' own records, and the series may have further members that aren't given here. A pair of members is compared in the methods that have both. The methods disagree on it if two put it in opposite orders, each by more than any stated margin, and it's otherwise too close to tell if one is within that margin. Signs are counted likewise. A percentage is null where the mean size is within the margin. Agreement between methods doesn't show that they're right.", "quantities": [{"quantity": "binding of the last atom, against a lone adatom, in eV", "methods_and_checks": ["Slab DFT in our DFT code, on the lowest flat and heaped clusters that a search with learned potentials and DFT found. Each semilocal method relaxed those, and any hybrid's or VASP's values are single points. A positive binding is a gain. One that breaks or much stretches a bond of the slab counts as reacted, and is used only where no other was found, or where most clusters react. A cluster is heaped if an atom sits on top of others, or stands over 1.2 Å above one and clearly further from the slab, so an upright one counts. Any other is called flat, and can be tilted, puckered or even three-dimensional. Either may be a saddle. This method missed our own marks against measurements. In r²SCAN+rVV10, dimers' binding on metals had a median error of 47% (0.09 eV; always guessing the measured median gives 34%), too strong in 6 of 14, with the right sign in 10 of 11 changes over 0.1 eV. Lone atoms' binding, nearly all on metals, had a median error of 26% (0.53 eV; always guessing the measured median gives 15%), too strong in 21 of 26, with the right sign in 48 of 62 changes over 0.1 eV. Whether the flat cluster of six is the lower gave the observed wetting in 50 of 59 pairs, and wrongly said 'wets' in 9 and 'does not wet' in 0, while guessing that metals alone are wetted gets 50. No nitride, silica or passivated face was among these. The search can miss a form's lowest cluster, and the slab, its mesh or a sheet's cell can be too small. A search of twice the effort from another seed, on 25 random pairs whose surface mostly stays intact, ended over 0.1 eV lower for 8 of 129 structures and as much higher for 1 (by at most 1.2 eV, or 11% of that one's binding against free atoms). It found 6 forms that the first hadn't, and missed 3. With a denser mesh (and a metal one layer thicker) or a wider sheet, the binding per atom of 12 clusters of four against free atoms moved by at most 0.09 eV (2%). Heaped less flat moved by at most 0.11 eV (10% of its mean size), but for one case whose new search missed the lowest heap, by 2.0 eV."], "members": [{"member": "2 atoms", "r²SCAN+rVV10": 3.37, "PBEsol": 4.36, "rev-vdW-DF2": 4.06, "HSE06+D3(BJ)": 3.04}, {"member": "3 atoms", "note": "Its flat form's atoms differ in height by 0.9 Å, so that form isn't a level layer. Its own record lists doubts.", "r²SCAN+rVV10": 3.51, "PBEsol": 4.28, "rev-vdW-DF2": 4.02}, {"member": "4 atoms", "note": "Its own record lists doubts.", "r²SCAN+rVV10": 4.91, "PBEsol": 5.69, "rev-vdW-DF2": 5.16}, {"member": "5 atoms", "note": "Its flat form's atoms differ in height by 1.1 Å, so that form isn't a level layer. Its own record lists doubts.", "r²SCAN+rVV10": 4.35, "PBEsol": 5.06, "rev-vdW-DF2": 4.76}, {"member": "6 atoms", "note": "Its own record lists doubts.", "r²SCAN+rVV10": 5.7, "PBEsol": 6.94, "rev-vdW-DF2": 6.59}], "agreement": {"margin": 0.05, "all methods": {"on_each_member's_sign": {"agree": 5, "disagree": 0}, "on_each_pair's_order": {"agree": 9, "disagree": 1}}, "PBEsol against r²SCAN+rVV10": {"on_each_member's_sign": {"agree": 5, "disagree": 0}, "on_each_pair's_order": {"agree": 9, "disagree": 1}, "mean_difference": 0.898, "mean_absolute_difference_as_percent_of_the_mean_size": 20.6, "mean_absolute_difference_in_changes_between_members_as_percent_of_their_mean_size": 21.1}, "rev-vdW-DF2 against r²SCAN+rVV10": {"on_each_member's_sign": {"agree": 5, "disagree": 0}, "on_each_pair's_order": {"agree": 9, "disagree": 0, "too_close_to_tell": 1}, "mean_difference": 0.55, "mean_absolute_difference_as_percent_of_the_mean_size": 12.6, "mean_absolute_difference_in_changes_between_members_as_percent_of_their_mean_size": 25.7}}}, {"quantity": "energy per atom over the bulk metal, in eV", "methods_and_checks": ["Slab DFT in our DFT code, on the lowest flat and heaped clusters that a search with learned potentials and DFT found. Each semilocal method relaxed those, and any hybrid's or VASP's values are single points. A positive binding is a gain. One that breaks or much stretches a bond of the slab counts as reacted, and is used only where no other was found, or where most clusters react. A cluster is heaped if an atom sits on top of others, or stands over 1.2 Å above one and clearly further from the slab, so an upright one counts. Any other is called flat, and can be tilted, puckered or even three-dimensional. Either may be a saddle. This method missed our own marks against measurements. In r²SCAN+rVV10, dimers' binding on metals had a median error of 47% (0.09 eV; always guessing the measured median gives 34%), too strong in 6 of 14, with the right sign in 10 of 11 changes over 0.1 eV. Lone atoms' binding, nearly all on metals, had a median error of 26% (0.53 eV; always guessing the measured median gives 15%), too strong in 21 of 26, with the right sign in 48 of 62 changes over 0.1 eV. Whether the flat cluster of six is the lower gave the observed wetting in 50 of 59 pairs, and wrongly said 'wets' in 9 and 'does not wet' in 0, while guessing that metals alone are wetted gets 50. No nitride, silica or passivated face was among these. The search can miss a form's lowest cluster, and the slab, its mesh or a sheet's cell can be too small. A search of twice the effort from another seed, on 25 random pairs whose surface mostly stays intact, ended over 0.1 eV lower for 8 of 129 structures and as much higher for 1 (by at most 1.2 eV, or 11% of that one's binding against free atoms). It found 6 forms that the first hadn't, and missed 3. With a denser mesh (and a metal one layer thicker) or a wider sheet, the binding per atom of 12 clusters of four against free atoms moved by at most 0.09 eV (2%). Heaped less flat moved by at most 0.11 eV (10% of its mean size), but for one case whose new search missed the lowest heap, by 2.0 eV."], "members": [{"member": "2 atoms", "r²SCAN+rVV10": 5.13, "PBEsol": 5.37, "rev-vdW-DF2": 5.1}, {"member": "3 atoms", "note": "Its flat form's atoms differ in height by 0.9 Å, so that form isn't a level layer. Its own record lists doubts.", "r²SCAN+rVV10": 4.52, "PBEsol": 4.67, "rev-vdW-DF2": 4.44}, {"member": "4 atoms", "note": "Its own record lists doubts.", "r²SCAN+rVV10": 3.87, "PBEsol": 3.96, "rev-vdW-DF2": 3.82}, {"member": "5 atoms", "note": "Its flat form's atoms differ in height by 1.1 Å, so that form isn't a level layer. Its own record lists doubts.", "r²SCAN+rVV10": 3.59, "PBEsol": 3.67, "rev-vdW-DF2": 3.53}, {"member": "6 atoms", "note": "Its own record lists doubts.", "r²SCAN+rVV10": 3.18, "PBEsol": 3.16, "rev-vdW-DF2": 3.03}], "agreement": {"margin": 0.04, "all methods": {"on_each_member's_sign": {"agree": 5, "disagree": 0}, "on_each_pair's_order": {"agree": 10, "disagree": 0}}, "PBEsol against r²SCAN+rVV10": {"on_each_member's_sign": {"agree": 5, "disagree": 0}, "on_each_pair's_order": {"agree": 10, "disagree": 0}, "mean_difference": 0.108, "mean_absolute_difference_as_percent_of_the_mean_size": 2.9, "mean_absolute_difference_in_changes_between_members_as_percent_of_their_mean_size": 12.2}, "rev-vdW-DF2 against r²SCAN+rVV10": {"on_each_member's_sign": {"agree": 5, "disagree": 0}, "on_each_pair's_order": {"agree": 10, "disagree": 0}, "mean_difference": -0.074, "mean_absolute_difference_as_percent_of_the_mean_size": 1.8, "mean_absolute_difference_in_changes_between_members_as_percent_of_their_mean_size": 5.6}}}, {"quantity": "heaped less flat, for the whole cluster (positive if flat is lower), in eV", "methods_and_checks": ["Slab DFT in our DFT code, on the lowest flat and heaped clusters that a search with learned potentials and DFT found. Each semilocal method relaxed those, and any hybrid's or VASP's values are single points. A positive binding is a gain. One that breaks or much stretches a bond of the slab counts as reacted, and is used only where no other was found, or where most clusters react. A cluster is heaped if an atom sits on top of others, or stands over 1.2 Å above one and clearly further from the slab, so an upright one counts. Any other is called flat, and can be tilted, puckered or even three-dimensional. Either may be a saddle. This method missed our own marks against measurements. In r²SCAN+rVV10, dimers' binding on metals had a median error of 47% (0.09 eV; always guessing the measured median gives 34%), too strong in 6 of 14, with the right sign in 10 of 11 changes over 0.1 eV. Lone atoms' binding, nearly all on metals, had a median error of 26% (0.53 eV; always guessing the measured median gives 15%), too strong in 21 of 26, with the right sign in 48 of 62 changes over 0.1 eV. Whether the flat cluster of six is the lower gave the observed wetting in 50 of 59 pairs, and wrongly said 'wets' in 9 and 'does not wet' in 0, while guessing that metals alone are wetted gets 50. No nitride, silica or passivated face was among these. The search can miss a form's lowest cluster, and the slab, its mesh or a sheet's cell can be too small. A search of twice the effort from another seed, on 25 random pairs whose surface mostly stays intact, ended over 0.1 eV lower for 8 of 129 structures and as much higher for 1 (by at most 1.2 eV, or 11% of that one's binding against free atoms). It found 6 forms that the first hadn't, and missed 3. With a denser mesh (and a metal one layer thicker) or a wider sheet, the binding per atom of 12 clusters of four against free atoms moved by at most 0.09 eV (2%). Heaped less flat moved by at most 0.11 eV (10% of its mean size), but for one case whose new search missed the lowest heap, by 2.0 eV."], "members": [{"member": "3 atoms", "note": "Its flat form's atoms differ in height by 0.9 Å, so that form isn't a level layer. Its own record lists doubts.", "r²SCAN+rVV10": -0.14, "PBEsol": -0.09, "rev-vdW-DF2": -0.14}, {"member": "4 atoms", "note": "Its own record lists doubts.", "r²SCAN+rVV10": 0.86, "PBEsol": 0.62, "rev-vdW-DF2": 0.47, "HSE06+D3(BJ)": 0.83}, {"member": "5 atoms", "note": "Its flat form's atoms differ in height by 1.1 Å, so that form isn't a level layer. Its own record lists doubts.", "r²SCAN+rVV10": -1.23, "PBEsol": -0.94, "rev-vdW-DF2": -0.87}, {"member": "6 atoms", "note": "Its own record lists doubts.", "r²SCAN+rVV10": -2.92, "PBEsol": -3.4, "rev-vdW-DF2": -3.35, "HSE06+D3(BJ)": -2.26}], "agreement": {"margin": 0.05, "all methods": {"on_each_member's_sign": {"agree": 4, "disagree": 0}, "on_each_pair's_order": {"agree": 6, "disagree": 0}}, "PBEsol against r²SCAN+rVV10": {"on_each_member's_sign": {"agree": 4, "disagree": 0}, "on_each_pair's_order": {"agree": 6, "disagree": 0}, "mean_difference": -0.095, "mean_absolute_difference_as_percent_of_the_mean_size": 20.6, "mean_absolute_difference_in_changes_between_members_as_percent_of_their_mean_size": 20.9}, "rev-vdW-DF2 against r²SCAN+rVV10": {"on_each_member's_sign": {"agree": 4, "disagree": 0}, "on_each_pair's_order": {"agree": 6, "disagree": 0}, "mean_difference": -0.115, "mean_absolute_difference_as_percent_of_the_mean_size": 22.9, "mean_absolute_difference_in_changes_between_members_as_percent_of_their_mean_size": 22.2}, "HSE06+D3(BJ) against r²SCAN+rVV10": {"on_each_member's_sign": {"agree": 2, "disagree": 0}, "on_each_pair's_order": {"agree": 1, "disagree": 0}, "mean_difference": 0.315, "mean_absolute_difference_as_percent_of_the_mean_size": 18.3, "mean_absolute_difference_in_changes_between_members_as_percent_of_their_mean_size": 18.3}}}]}